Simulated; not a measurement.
{"property": "how strain changes a point defect's energies", "host": "4H-SiC", "formula": "SiC", "defect": "B on a site of Si paired with an interstitial F", "symbol": "B_Si–F_i", "method": "Plane-wave PAW DFT, in a supercell of 160 sites with one k-point away from Γ, Gaussian smearing of 0.01 eV and no symmetry, at 0 K and without vibrations, dispersion or spin–orbit coupling. Each charge starts from its own lowest site, structure and spin, which a search of many sites, rebonded shapes and random moves had found in r²SCAN and HSE06, without strain and with an older build. HSE06 relaxed the atoms to 0.005 eV/Å without strain, and to 0.01 at each strain of the series. DD-r²SCAN and r²SCAN each moved the atoms again, without strain. Each method has its own lattice and elastic constants, and its cutoff's middle is 510 eV in HSE06, 570 eV in DD-r²SCAN and 570 eV in r²SCAN. DD-r²SCAN is a dielectric-dependent global hybrid on r²SCAN, whose 15.1% of exact exchange is the inverse of r²SCAN's optical permittivity. G₀W₀ gives only the slope of the host's gap, on r²SCAN's orbitals and lattice and among 6×6×2 k-points. Each relaxed cell was searched for lower electronic states. A strained one starts from the unstrained structure and magnetic order, so another form may come lower under strain. Dipoles come from the stress less the perfect supercell's, averaged over the defect's own symmetry. Charged formation energies have Kumagai and Oba's correction, with r²SCAN's static permittivity and its slope in the strain. Their dipoles take the band edge's own slope, in place of the program's estimated offset.", "known_error": "Against measurements, and as a share of their mean size, HSE06 missed the volumes of 12 dopants in Si, Ge, GaAs and diamond by 20% on average, the pressure shifts of 16 levels in Si, Ge, GaAs and InP by 19%, and the traceless dipoles of 6 defects in Si and diamond by 26%, with every clear sign right. Most of those levels' shifts are largely the band's own. No other host was checked, and so no oxide or nitride.", "definitions": "Strain and stress are positive in tension. The conventional cell's a lies along x and its b in the plane of x and y, and tensors are listed as xx, yy, zz, yz, xz and xy. The elastic dipole is minus the formation energy's slope in the strain, with the atoms' chemical potentials fixed. The relaxation volume is that energy's slope in the pressure, where 1 Å³ is 6.24 meV/GPa. It's the crystal's change of volume at a fixed number of sites. An atom's listed neighbours are only its nearest, and may leave out bonds that are over about a tenth longer. A charged defect's values depend on where its electrons go, and have the Fermi level tied to the valence band's top unless they name the conduction band. Where a strain splits either edge, dipoles and slopes take its mean, while the series takes the highest valence state and the lowest conduction one. Under biaxial strain the crystal is a film on the named plane with a free face, and under uniaxial stress a bar along the named direction with free sides, both by linear elasticity. Slopes are for the printed orientation under each equivalent plane or direction. The series takes at each sign the one that lowers the energy most, as if the defect could turn. Each charge is oriented and turned by itself, so the difference of two charges' printed slopes needn't be a level's. The values hold only for the printed form and its copies under the host's symmetry. Any form on an unlike site or along an unlike bond (basal instead of along c, or the reverse) wasn't strained, though it can lie close in energy and have slopes of the other sign.", "notes": ["At the charge -2: In the search this pair lay above its separated parts at every Fermi level, so it isn't bound, and would last only while they can't move."], "host_crystal": {"space_group": "P6_3mc", "a_b_c_Å": {"HSE06": [3.073, 3.073, 10.056], "DD-r²SCAN": [3.069, 3.069, 10.048], "r²SCAN": [3.078, 3.078, 10.077]}, "volume_per_atom_Å3": {"HSE06": 10.28, "DD-r²SCAN": 10.25, "r²SCAN": 10.33}, "bulk_modulus_GPa": {"HSE06": 232, "DD-r²SCAN": 235, "r²SCAN": 227}, "elastic_constants_in_HSE06_GPa": {"C11": 528, "C12": 115, "C13": 57, "C33": 577, "C44": 171, "C66": 207}, "band_gap_eV": {"HSE06": 3.15, "DD-r²SCAN": 3.51, "r²SCAN": 2.61}, "gap_under_pressure_meV_per_GPa": {"HSE06": 2.3, "DD-r²SCAN": 3.0, "r²SCAN": 2.3, "G₀W₀": 4.4}, "dipole_to_add_per_unit_charge_for_the_conduction_band_in_HSE06_eV": [-2.6, -2.6, 6.8, 0.0, 0.0, 0.0]}, "states": [{"charge": 0, "net_spin_μB": 0, "structure_in_HSE06": {"point_group_within_0.1_Å": "1", "in_words": "One B has 1 F at 1.51 Å and 3 C at 1.67 to 1.71 Å, and lies 0.51 Å from a site of Si, which in the perfect crystal has 4 neighbours at a mean 1.89 Å. One F lies between the sites, with 1 C at 1.46 Å and 1 B at 1.51 Å. One C has 1 F at 1.46 Å and 3 Si at 1.86 to 1.89 Å, and lies 0.48 Å from a site of C, which in the perfect crystal has 4 neighbours at a mean 1.88 Å.", "nearest_atoms_Å": ["B 0.07 -0.09 -1.45", "C 0.09 -0.11 1.43", "F -0.16 0.20 0.02", "C 0.07 -1.75 -1.62", "C 1.52 0.73 -1.65", "C -1.40 0.75 -1.73", "Si 0.08 -1.95 1.67", "Si 1.69 0.82 1.71", "Si -1.53 0.82 1.75"]}, "Bader_charges_and_volumes_in_HSE06": "B +1.92 e and 2.6 Å³; F -0.79 e and 8.5 Å³; C -1.57 e and 12.3 Å³; the perfect host's C -2.86 e and 16.3 Å³; the perfect host's Si +2.86 e and 4.3 Å³", "elastic_dipole_eV": {"HSE06": [-4.6, -6.0, 27.3, -0.5, 0.6, -0.7], "DD-r²SCAN": [-4.6, -6.2, 28.0, -0.5, 0.6, -0.6], "r²SCAN": [-4.5, -6.0, 27.6, -0.5, 0.6, -0.8]}, "relaxation_volume_Å3": {"HSE06": 3.9, "DD-r²SCAN": 4.0, "r²SCAN": 4.1}, "slopes_of_the_formation_energy": {"meV_per_%_of_biaxial_strain": {"(0 0 1)": {"HSE06": 161, "DD-r²SCAN": 160, "r²SCAN": 154}}, "meV_per_%_of_strain_under_uniaxial_stress": {"[1 0 0]": {"HSE06": 55, "DD-r²SCAN": 54, "r²SCAN": 52}, "[1 1 0]": {"HSE06": 76, "DD-r²SCAN": 75, "r²SCAN": 74}, "[0 1 0]": {"HSE06": 60, "DD-r²SCAN": 62, "r²SCAN": 58}}}}, {"charge": -2, "net_spin_μB": 0, "structure_in_HSE06": {"point_group_within_0.1_Å": "m", "in_words": "One B has 4 C at 1.75 to 1.79 Å, and lies on a site of Si, which in the perfect crystal has 4 neighbours at a mean 1.88 Å. One F lies between the sites, with 3 Si at 1.84 Å.", "nearest_atoms_Å": ["B 0.00 -0.90 0.95", "F 0.00 0.90 -0.95", "C 0.00 -2.55 0.34", "C 0.00 -0.89 2.71", "C -1.50 -0.09 0.39", "C 1.50 -0.10 0.39", "Si -1.50 0.00 -1.54", "Si 1.50 0.00 -1.54", "Si 0.00 2.63 -1.58"]}, "Bader_charges_and_volumes_in_HSE06": "B +1.69 e and 3.5 Å³; F -1.00 e and 7.3 Å³", "elastic_dipole_eV": {"HSE06": [1.5, 1.3, 10.8, -0.2, 0.0, 0.0], "DD-r²SCAN": [2.0, 1.7, 11.3, -0.2, 0.0, 0.0], "r²SCAN": [1.8, 1.6, 11.1, -0.2, 0.0, 0.0]}, "relaxation_volume_Å3": {"HSE06": 3.2, "DD-r²SCAN": 3.4, "r²SCAN": 3.4}, "relaxation_volume_with_the_Fermi_level_at_the_conduction_band_Å3": {"HSE06": 2.4, "DD-r²SCAN": 2.5, "r²SCAN": 2.7}, "slopes_of_the_formation_energy": {"meV_per_%_of_biaxial_strain": {"(0 0 1)": {"HSE06": -7, "DD-r²SCAN": -16, "r²SCAN": -14}}, "meV_per_%_of_strain_under_uniaxial_stress": {"[1 0 0]": {"HSE06": -4, "DD-r²SCAN": -8, "r²SCAN": -7}, "[1 1 0], [0 1 0]": {"HSE06": -2, "DD-r²SCAN": -6, "r²SCAN": -5}}}}], "levels": [{"transition": "(0/-2)", "notes": ["These charges' lowest forms are different centres, on unlike sites. So this level and its shifts hold only if the defect can move from one to the other."], "above_the_valence_band_eV": {"HSE06": 2.2, "DD-r²SCAN": 2.29, "r²SCAN": 1.74}, "growth_of_its_distance_from_the_valence_band_meV_per_GPa": {"HSE06": -2, "DD-r²SCAN": -2, "r²SCAN": -2}, "growth_of_its_distance_from_the_conduction_band_meV_per_GPa": {"HSE06": 5, "DD-r²SCAN": 5, "r²SCAN": 4}}], "agreement_of_the_methods": "Each of the defect's volumes and slopes has 3 methods. Of the 10 that aren't close to zero, they agree on every sign, and their range is a median 6% of the largest size. They agree on the order of the charges' volumes.", "series_in_HSE06": {"hydrostatic_pressure": {"volume_change_%": [-1.5, 0.0, 1.5], "pressure_GPa": [3.6, 0.0, -3.38], "band_gap_eV": [3.153, 3.146, 3.138], "charge_0": {"change_in_formation_energy_meV": [85, 0, -84], "mean_distance_from_B_to_its_1_nearest_F_Å": [1.511, 1.515, 1.518], "mean_distance_from_F_to_its_1_nearest_C_Å": [1.452, 1.456, 1.46]}, "charge_-2": {"change_in_formation_energy_meV": [68, 0, -69], "mean_distance_from_B_to_its_4_nearest_C_Å": [1.763, 1.774, 1.785], "mean_distance_from_F_to_its_3_nearest_Si_Å": [1.836, 1.843, 1.85]}, "(0/-2)_between_different_centres_above_the_valence_band_eV": [2.189, 2.198, 2.206]}, "biaxial_strain_on_(0 0 1)": {"strain_%": [-2.0, -1.0, 0.0, 1.0, 2.0], "stress_GPa": [-13.7, -6.58, 0.0, 6.06, 11.62], "volume_change_per_unit_strain": 1.8, "band_gap_eV": [2.986, 3.073, 3.146, 3.145, 3.042], "rise_of_the_valence_top_beyond_its_mean_slope_meV": [13, 3, 0, 64, 161], "charge_0": {"change_in_formation_energy_meV": [-346, -167, 0, 155, 299], "mean_distance_from_B_to_its_1_nearest_F_Å": [1.528, 1.521, 1.515, 1.508, 1.502], "mean_distance_from_F_to_its_1_nearest_C_Å": [1.452, 1.454, 1.456, 1.459, 1.461]}, "charge_-2": {"change_in_formation_energy_meV": [-35, -5, 0, -138, -353], "mean_distance_from_B_to_its_4_nearest_C_Å": [1.747, 1.761, 1.774, 1.788, 1.802], "mean_distance_from_F_to_its_3_nearest_Si_Å": [1.822, 1.833, 1.843, 1.853, 1.864]}, "(0/-2)_between_different_centres_above_the_valence_band_eV": [2.354, 2.279, 2.198, 2.051, 1.872]}, "uniaxial_stress_along_[1 0 0]_unless_another_is_named": {"strain_%": [-1.0, 0.0, 1.0], "stress_GPa": [-5.12, 0.0, 4.87], "volume_change_per_unit_strain": 0.71, "band_gap_eV": [3.04, 3.146, 3.069], "rise_of_the_valence_top_beyond_its_mean_slope_meV": [55, 0, 50], "charge_0": {"direction": ["[1 1 0]", null, "[1 0 0]"], "change_in_formation_energy_meV": [-78, 0, 52], "mean_distance_from_B_to_its_1_nearest_F_Å": [1.518, 1.515, 1.514], "mean_distance_from_F_to_its_1_nearest_C_Å": [1.454, 1.456, 1.458]}, "charge_-2": {"direction": ["[1 1 0]", null, "[1 0 0]"], "change_in_formation_energy_meV": [-109, 0, -105], "mean_distance_from_B_to_its_4_nearest_C_Å": [1.769, 1.774, 1.78], "mean_distance_from_F_to_its_3_nearest_Si_Å": [1.839, 1.843, 1.847]}, "(0/-2)_between_different_centres_above_the_valence_band_eV": [2.183, 2.198, 2.12]}}, "run_times": ["HSE06 relaxation and search for lower states of the perfect supercell, in the DFT code (160 atoms): 21 s on one H100.", "HSE06 relaxation and search for lower states, in the DFT code, 2 runs (161 atoms): 21 to 25 s each on one H200.", "HSE06 relaxations and searches for lower states under strain of the perfect supercell, in the DFT code, 4 runs (160 atoms): 33 to 60 s each on one H200.", "HSE06 relaxations and searches for lower states under strain, in the DFT code, 2 runs (161 atoms): 116 to 126 s each on one H200.", "DD-r²SCAN relaxation and search for lower states of the perfect supercell, in the DFT code (160 atoms): 26 s on one H100.", "DD-r²SCAN relaxation and search for lower states, in the DFT code, 2 runs (161 atoms): 35 to 36 s each on one H200.", "r²SCAN relaxation and search for lower states of the perfect supercell, in the DFT code (160 atoms): 89 s on 8 vCPUs (AMD EPYC).", "r²SCAN relaxation and search for lower states, in the DFT code, 2 runs (161 atoms): 75 to 81 s each on 8 vCPUs (AMD EPYC)."]}